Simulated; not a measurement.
{"reaction": "NbBr5 + CH3OH → Nb(CH3O)Br4 + HBr", "what": "Protolysis in the gas: the CH3O of CH3OH takes the place of Br on Nb, and that leaves with its H.", "about": "One reaction of two uncharged molecules in the gas. The first is a precursor for atomic layer or chemical vapour deposition, a fragment of one or the product of its earlier exchanges, and the other a co-reactant, etchant, by-product or radical that it may meet. Such reactions run where doses overlap, and are only analogues of those on a surface. The reaction was listed by rule, so the same pair may react faster in another way, and its molecules may never have been made. Each is taken as a monomer, though some, such as BH3 and many of Al's, dimerise. Formulas show which atoms are joined, and no multiple bonds.", "method": {"program": "PySCF 2.15.1, in Gaussian basis sets with density fitting. Elements beyond Kr have scalar-relativistic core potentials, and lighter ones no relativity.", "search": "The learned potential OrbMol-v2 searched each molecule's shapes, conformers and spins. It sought the path from random guesses with the bonds half made, and by drawing the free molecules together, and followed each saddle down on both sides. Isomers of one complex are taken to interconvert freely.", "structures": "The lowest few forms of each molecule and the lowest path's saddles were relaxed in ωB97X-D3(BJ), in def2-TZVP with def2-SVP on C and H. So were that path's intermediates, and the reactants' complex and the deepest one where the potential binds them by over 34 kJ/mol, in one whole spin. That functional also gave the harmonic vibrations (by finite differences), the dipoles, the Mayer bond orders and the Hirshfeld charges, whose free atoms are spherical, spin-restricted Hartree–Fock ones.", "energies": "Single points on those structures in def2-TZVPD, with no counterpoise correction. ωB97M-V is the main method, and each molecule has the spin that is lowest in it. Open shells are unrestricted, and so is a singlet saddle, pair's complex or molecule with a partly filled d shell, where ωB97X-D3(BJ) finds that lower. Those states were tested for stability only in that functional, from which the others start. The d⁰ molecules of Cr, Ru and Os were tested too, unless a doubt says otherwise, but are taken as open shells only where all four functionals prefer that by 8 kJ/mol or more, since exact exchange favours it. Other singlet molecules are restricted and untested. r²SCAN has no exact exchange, and usually puts barriers too low. Spin–orbit coupling is left out, but for the levels of free O, OH and halogen atoms, which are from separate first-order PBE0 runs in our DFT code.", "CCSD(T)": "On restricted Hartree–Fock orbitals with a frozen core, in def2-TZVPP, plus MP2's change on going to def2-QZVPP. It isn't extrapolated to a complete basis. Transition metals' outer s and p shells, and the d shells of Ga to Br and In to I, are correlated in these valence bases with no counterpoise correction, which overbinds their saddles and complexes (by up to 26 kJ/mol, or 39%, in a few tests in MP2).", "thermal_terms": "Ideal gases at 1 bar, of rigid rotors with unscaled harmonic vibrations, each in one conformer. The entropy of modes under about 100 cm⁻¹ is damped by Grimme's formula. All the methods share these terms."}, "known_errors": ["Against measurements on small molecules, ωB97M-V missed three of our five marks. Its reaction enthalpies are off by 7 kJ/mol on average (8%) in 27 cases with no transition metal, which passed, and by 20 (24%) in 14 with one, which missed. Its 16 rates of abstraction are off threefold on average, which passed. Its 12 other rates are off twentyfold, and their changes between like cases by 106%, which missed. The worst are its only two of transition metals: Ti(NMe2)4 with NH3 is ten million times too slow, for no known reason, and Fe(CO)4 with H2, which changes spin, 20,000 times too fast. Its 20 activation energies are off by 7 kJ/mol (42%), which missed. In that order CCSD(T), which lacks that Ti case, is off by 6%, 16%, elevenfold, eightfold and 21%. Four more cases have no calculated rate. Nearly all the rates are of silanes and germanes, and none is of Mo, W, Ru, Rh or Ir, nor of an exchange between centres, a silylation, an addition to an oxo or a transfer of O.", "In 47 random cases with a rate, most of them small, a separate search from other random starts gave one over ten times higher in 1 (2%), by 300,000 times, and over ten times lower in 2.", "DFT refines only the potential's lowest saddle for a stage, unless that fails. "], "molecules": {"NbBr5": {"spin": "singlet", "reacting_bonds": ["Nb–Br 2.45 Å, order 1.16"], "charges_e": ["Nb +0.61"], "dipole_D": 0.01, "symmetry_number": 6}, "CH3OH": {"spin": "singlet", "reacting_bonds": ["H–O 0.96 Å, order 0.98"], "dipole_D": 1.78, "symmetry_number": 1}, "Nb(CH3O)Br4": {"spin": "singlet", "reacting_bonds": ["Nb–O 1.82 Å, order 1.15"], "charges_e": ["Nb +0.68"], "dipole_D": 4.2, "symmetry_number": 1}, "HBr": {"spin": "singlet", "reacting_bonds": ["H–Br 1.42 Å, order 0.99"], "dipole_D": 0.95, "symmetry_number": 1}}, "reaction_enthalpy_at_298_K_kJ_mol": {"ωB97M-V": -47.8, "PW6B95-D3(BJ)": -33.4, "PBE0-D3(BJ)": -33.5, "r²SCAN-D4": -41.3, "CCSD(T)": -42.6, "range": "14.4 kJ/mol, 36% of their mean size", "signs": "agree"}, "of_which_zero_point_kJ_mol": -9.7, "reaction_entropy_at_298_K_J_mol_K": 6.9, "ωB97M-V_reaction_free_energy_at_1_bar_kJ_mol": {"100 °C": -50.1, "200 °C": -50.6, "300 °C": -51.1, "400 °C": -51.7}, "paths": [{"whole_spin": "singlet", "tries": 64, "path": "The lowest found, which DFT didn't confirm whole, so it has no rate. A lower one may exist.", "stages": [{"no_way_in": "The potential has a fall into the products' complex, but in ωB97X-D3(BJ) that starts 210 kJ/mol above the free reactants in their lowest states, so it says nothing of their barrier."}], "lowest_complexes_found": [{"what": "the reactants' complex", "enthalpy_over_the_free_reactants_at_298_K_kJ_mol": {"ωB97M-V": -77.8, "PW6B95-D3(BJ)": -72.9, "PBE0-D3(BJ)": -69.7, "r²SCAN-D4": -71.5, "range": "8.1 kJ/mol, 11% of their mean size", "signs": "agree"}, "entropy_at_298_K_J_mol_K": -150.7, "parting": ["Nb–Br 2.49 Å, order 1.08", "H–O 0.97 Å, order 0.92"], "forming": ["Nb–O 2.31 Å, order 0.32", "H–Br 2.62 Å, order 0.00"], "charge_on_the_first_reactants_atoms_e": -0.17}]}], "run_times": ["search over shapes, conformers and spins, with the learned potential OrbMol-v2, 4 runs (2 to 10 atoms): 12 to 49 s each on 4 vCPUs (AMD EPYC).", "ωB97X-D3(BJ) relaxations and vibrations, and single points in four functionals, in PySCF, 2 runs (6 to 10 atoms): 955 to 2,496 s each on 8 vCPUs (AMD EPYC).", "ωB97X-D3(BJ) relaxations and vibrations, and single points in four functionals, in PySCF, 2 runs (2 to 6 atoms): 10 to 31 s each on 4 vCPUs (AMD EPYC).", "search for a reaction's path, with the learned potential OrbMol-v2 (12 atoms): 211 s on 16 vCPUs (AMD EPYC).", "ωB97X-D3(BJ) single points along a path, in PySCF (12 atoms): 874 s on 16 vCPUs (AMD EPYC).", "ωB97X-D3(BJ) relaxation of a complex, its vibrations, and single points in four functionals, in PySCF (12 atoms): 2,082 s on 16 vCPUs (Intel Xeon).", "CCSD(T) in a triple-zeta basis, and MP2 in that and a quadruple-zeta one, in PySCF, 2 runs (6 to 10 atoms): 1,318 to 3,336 s each on 32 vCPUs (AMD EPYC).", "CCSD(T) in a triple-zeta basis, and MP2 in that and a quadruple-zeta one, in PySCF, 2 runs (2 to 6 atoms): 6 to 21 s each on 4 vCPUs (AMD EPYC)."]}